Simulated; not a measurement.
{"formula": "CrBrF6", "space_group": "P2_1", "property": "refractive index and optical absorption", "method": {"name": "r²SCAN+rVV10 by independent particles, moved to HSE06's gap, without excitons, local fields, phonons or spin–orbit coupling", "program": "dft", "known_error": "We have no test on magnets, and in our tests on 54 other crystals with direct gaps over 1.2 eV, it missed the refractive index measured below the gap by 3% on average."}, "notes": ["In a magnet one shift for all transitions is crude, and those within an ion's own shell, which colour many such crystals, are missing. Local fields would lower the index and the absorption most for light polarised perpendicular to its layers. In our tests on four layered semiconductors, that index less the one within the layers was 0.2 to 0.6 too high, so a large birefringence may be half the real one, and a small one many times too small or of the wrong sign.", "The onsets share the error of HSE06's gap. In our tests on 44 magnetic insulators of 3d metals, HSE06 missed the measured gap, mostly an edge of absorption, by 0.7 eV on average, and was usually too wide.", "Coordinates of k are in the reciprocal axes of the conventional cell.", "The remaining notes are on the crystal's structure and ground state.", "Without a U, the gap in r²SCAN+rVV10 of a compound with moments on an open d shell can be several times too narrow.", "r²SCAN+rVV10 can choose the wrong magnetic order, or give one to a crystal that really has none."], "caution": "The crystal's structure or ground state is in some doubt; see the notes after the results.", "values": {"refractive_index_at_long_wavelengths": 1.62, "electronic_permittivity": 2.64, "refractive_index_at_589_nm": 1.65, "refractive_index_at_589_nm_by_polarisation": {"at 19° from a": 1.54, "along b": 1.68, "at 13° from c": 1.72}, "birefringence_at_long_wavelengths": 0.166, "birefringence_at_589_nm": 0.178, "abbe_number": 40, "onset_of_direct_absorption_at_1_per_μm_eV": 4.93, "onset_above_band_gap_eV": 0.03, "onset_of_direct_absorption_at_10_per_μm_eV": 5.14, "direct_absorption_at_589_nm_per_μm": 0, "efficiency_of_an_ideal_solar_cell_0.5_μm_thick_by_direct_absorption_percent": 0.0}, "structure": {"cell": {"a": 4.646, "b": 4.622, "c": 10.786, "beta": 96.26}, "sites": [["Cr", "2a", 0.2325, 0, 0.4365], ["Br", "2a", 0.2382, 0.5394, 0.1845], ["F", "2a", -0.012, 0.2851, 0.6901], ["F", "2a", 0.1203, 0.809, 0.0739], ["F", "2a", 0.0656, 0.7819, 0.5624], ["F", "2a", 0.4249, 0.3572, 0.0735], ["F", "2a", 0.3968, 0.2001, 0.3083], ["F", "2a", 0.4653, 0.2194, 0.5608]], "relaxed_in": "r²SCAN+rVV10", "starting_structure": "a guess, made by putting other elements into another crystal's structure, and relaxing or resizing it with learned potentials"}, "ground_state": {"method": "r²SCAN+rVV10", "program": "dft", "energy_above_hull_meV_per_atom": 20, "magnetic_order": "antiferromagnetic"}, "notes_on_the_results": {"notes": ["Every transition is moved up by 2.06 eV, which makes the least direct gap 4.93 eV, as in HSE06. The band gap in HSE06 is 4.90 eV, and without phonons nothing is absorbed between the two.", "The transition across r²SCAN+rVV10's least direct gap, at the zone-boundary point k = (0.5, 0, 0), is weak: its Kane energy 2|p|²/m is 0.07 eV, as a mean over polarisations. The first transition at that point whose mean Kane energy is 1 eV or more lies 2.82 eV higher.", "The polarisations' onsets lie close together: their spread, from where one reaches 1 per μm to where all do, is 0.08 eV.", "Up to 12 eV, the mean ε₂, smoothed by 0.1 eV, has 5 peaks, of which the lowest in energy and the most prominent are 0.76 at 5.2 eV, 4.3 at 7.8 eV, 3.3 at 8.6 eV and 3.7 at 9.8 eV.", "The remaining notes are on the crystal's structure and ground state.", "The crystal's relaxation moved far from the starting structure."]}, "run_times": {"this_property": ["HSE06 single point with band energies (16 atoms, 36 k-points, bands at 7 k-points, spin-polarised): 63 s on 16 vCPUs (Intel Xeon).", "r²SCAN+rVV10 single point with independent-particle optics (16 atoms, 168 k-points, 84-point k-mesh for the optics, 123 bands, k·p interpolation between the k-points, spin-polarised): 75 s on 16 vCPUs (Intel Xeon).", "r²SCAN+rVV10 single point with independent-particle optics (16 atoms, 168 k-points, 1 k-point for the optics, 36 empty bands, spin-polarised): 1.8 min on 16 vCPUs (Intel Xeon).", "Together these used 65 vCPU-minutes."]}}